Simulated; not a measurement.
{"film": "amorphous Ga–Zn oxide (Ga:Zn = 2:1)", "defect": "two H in an oxygen vacancy", "series": "Pairs of H in oxygen vacancies in amorphous Ga–Zn oxide (Ga:Zn = 2:1), from site to site", "method": "Plane-wave PAW DFT in our DFT code, at the one k-point (¼, ¼, ¼) and at the film's own fixed lattice. r²SCAN found the structures, with the middle of a smooth cutoff at 330 eV in the searches and then at 540 eV. HSE06, DD-PBE0 and HISS are single points at those structures, at 510 eV. DD-PBE0 has 1/ε∞ = 0.313 of exact exchange, by the film's calculated ε∞, and HISS is a double range-separated hybrid. An even number of electrons was relaxed without spin, and then tested for a lower magnetic state in r²SCAN, but in the hybrids only at saddles with a narrow gap. \"HSE06, relaxed\" is no single point, but has each structure converged again in HSE06. At each charge DFT relaxed starting structures about the site, and for a full shell that stayed there a learned potential proposed more. The lowest form at the site was taken, which needn't be the lowest in the cell. Where hops were searched, it then settled, step by step, into any lower minimum that it reaches with its electrons kept, either over less than 0.2 eV or, if that minimum is no hop away, by a way no higher than its lowest hop. Values are for the settled form unless they say otherwise. At charge 0 only forms with both H on metals were searched, and others may lie lower. At +2, which was searched less widely, the pair is H₂, or one H on metal with a hydroxyl near it. A hop moves an O or H by over 1.5 Å to another site, or changes what an H is bonded to. It keeps any trapped electrons at every minimum and saddle on its way, and in r²SCAN has a barrier back of at least 0.15 eV. Its barrier is r²SCAN's highest saddle over the start, with no zero-point energy or correction for images. Where it has several, those within 0.1 eV of that one were tested too, and some lower ones, as where its prefactor is large. Its rate adds the waiting time over any of them that lengthens the wait by a quarter or more in some method. An untested one may still be the slowest. A rate is along that one way, and counts no time in any minimum but the start. A hop's end may fall further. A single hop may be undone, so these aren't the activation energies of diffusion. Climbing-image nudged elastic bands (NEBs) ran towards the likeliest neighbouring minima. A saddle was sought at each hump, and any that converged was relaxed down both sides, until saddles, or NEBs with no hump, joined the two ends, or a few rounds had run. The lowest hops found are given, with each sort of end in turn. Rates are from harmonic transition-state theory with quantum modes and no thermal expansion, times Skodje and Truhlar's tunnelling factor for a parabolic barrier. A prefactor is one saddle's rate divided by exp(−barrier/kT), so it includes the zero-point energy, which the barrier leaves out. Every method's rate has r²SCAN's prefactor, in which any other mode within 15 cm⁻¹ of zero counts as 15. The modes are the whole cell's, at the lower cutoff. Structures and charges are r²SCAN's. In, Ga and Zn count as bonded to O within 2.65, 2.35 and 2.5 Å, and to H within 2.45, 2.2 and 2.25. A bond to O is broken or made if it passes that by 0.15 Å on both sides. Coordinates are in Å from the O, the vacant site, the H or the middle of two H.", "film's_making": "The film is modelled by 8 cubic, periodic and stoichiometric cells of 168 atoms, with no surface and no hydrogen of their own. A learned potential cooled each from a melt, at 10 K/ps from 1,900 to 700 K, at no pressure. r²SCAN relaxed the cells to zero pressure, though a cube keeps a shear stress of about 1 GPa, and aged them: it put a vacancy (neutral, and +2) or a proton at each O, or a hydride beside each metal atom, relaxed, undid that and relaxed again, and kept any form that was over 0.04 eV lower with no O–O or metal–metal bond. A wider search can still find lower ones. A sputtered or ALD film isn't made so, and its structure may differ.", "known_errors": "At 34 sites r²SCAN's search was repeated with twice the effort and another seed. Of their 50 lowest barriers, 37 stayed within 0.05 eV. The rest moved by a median of 24%, and three several-fold, mostly as the defect began in another form. At the full cutoff and with opposite finite differences, 12 hops' r²SCAN prefactors moved by 0.08 of a decade (root mean square; 20%), but the harmonic approximation itself wasn't tested. Converged again in cells eight times as large, in r²SCAN at the lower cutoff, 61 barriers moved by 0.10 eV (root mean square; 12% of their mean), and most where the defect rearranges the film widely. Nine more had saddles whose filled level lay over r²SCAN's conduction edge or within 0.3 eV of it, and at least four of those ionised. Even with their electrons kept at the defect, the nine fell by 25% on average (17% in HSE06 at those structures), and two by over 75%. At the same structures, 31 r²SCAN barriers differed in VASP by 0.05 eV (root mean square; 6%). Against the RPA at the same structures, 36 barriers of defects with H were on average 12% lower in r²SCAN, and 7 to 8% in HSE06 and DD-PBE0, while HISS's scattered by 12%. For 24 of bare vacancies, the root mean square difference was 5% in HSE06 and DD-PBE0, 10% in r²SCAN and 14% in HISS.", "lab_check": "We found no measured barrier or rate that is known to be this defect's, so these values are unchecked. Models of films' anneals and transistors' drift that were built on like calculations have missed their tests against measurements.", "cell": {"atoms": "Ga48 Zn24 O96", "side_Å": 12.77, "film's_density_g/cm³": 5.08}, "site": "cell 2, site 156 (Ga3), an O that was chosen at random, apart from its cell's others", "charges": [{"charge": "0", "start": {"vacant_O_site_in_the_perfect_film": {"its_metals_(and_how_many_O_each_has)": "Ga at 1.86 Å (4 O), Ga at 1.92 Å (5 O), Ga at 2.02 Å (5 O)", "Bader_charge_e": -1.31, "electron's_potential_energy_over_the_mean_at_O_eV": 0.11}, "hydrogen_is": "two H on metals", "hydrogen": [{"nearest_O_Å": 2.652, "its_metals": "Ga at 1.57 Å (3 O)", "other_H_Å": 2.638, "Bader_charge_e": -0.42}, {"nearest_O_Å": 2.433, "its_metals": "Ga at 1.56 Å (3 O), Ga at 1.87 Å (4 O)", "other_H_Å": 2.638, "Bader_charge_e": -0.44}]}, "search": "61 relaxations at neighbouring places, 22 NEBs and 29 saddles", "ionising": "It can give electrons to the conduction band, as it becomes H₂. In r²SCAN the lowest such way found has its top 1.78 eV over the start. That is only an upper bound, and has no rate, since the band lies well over its true edge at this k-point.", "hops": [{"hop": "H moves among the metals", "saddles_on_the_way": 2, "H_moves_Å": [1.0, 2.14], "film's_change": {"furthest_move": "O by 1.36 Å", "move_over_0.5_Å": "3 O, 1 Ga and 1 Zn", "bonds_broken": "3 Ga–O and 1 Zn–O", "bonds_made": "1 Ga–O and 1 Zn–O"}, "saddle": {"its_unstable_mode_moves_most": "H", "hydrogen": [{"nearest_O_Å": 2.443, "its_metals": "Ga at 1.55 Å (3 O)", "other_H_Å": 2.084, "Bader_charge_e": -0.42}, {"nearest_O_Å": 2.29, "its_metals": "Ga at 1.71 Å (4 O), Ga at 1.99 Å (4 O)", "other_H_Å": 2.084, "Bader_charge_e": -0.5}], "atoms_within_3.5_Å_of_the_moving_H_xyz": "H 0.00 0.00 0.00; Ga 1.04 -1.35 0.13; Ga 0.73 1.37 1.24; H -0.59 -0.47 -1.94; O 1.94 -0.07 1.21; O -1.03 2.07 0.84; O -0.42 -2.20 1.05; Zn -0.05 2.13 -1.48; Ga -2.33 0.80 0.89; O 1.51 2.31 -0.21; O 1.71 -1.30 -1.84; Ga -1.91 -1.27 -1.81; O -2.92 -0.52 -0.36; O -2.12 -0.26 2.39; Zn -0.57 -1.49 2.86; O -1.93 1.89 -1.97; O 1.15 1.39 -2.93", "imaginary_wavenumber_cm⁻¹": 113}, "end": {"hydrogen_is": "two H on metals", "hydrogen": [{"nearest_O_Å": 2.496, "its_metals": "Ga at 1.58 Å (3 O)", "other_H_Å": 1.984, "Bader_charge_e": -0.42}, {"nearest_O_Å": 2.586, "its_metals": "Ga at 1.53 Å (3 O), Ga at 2.14 Å (3 O)", "other_H_Å": 1.984, "Bader_charge_e": -0.42}]}, "end_over_the_start_eV": {"r²SCAN": 0.54, "HSE06": 0.49, "DD-PBE0": 0.49, "HISS": 0.44, "HSE06, relaxed": 0.49}, "barrier_eV": {"r²SCAN": 0.96, "HSE06": 0.93, "DD-PBE0": 0.99, "HISS": 1.06, "HSE06, relaxed": 0.94}, "barrier's_range_across_methods": {"eV": 0.13, "percent_of_their_mean": 13}, "zero-point_change_eV": -0.05, "rates": {"100 °C": {"prefactor_THz": 30.0, "log10_of_the_rate_per_second": {"r²SCAN": 0.5, "HSE06": 0.9, "DD-PBE0": 0.1, "HISS": -0.8, "HSE06, relaxed": 0.8}, "range_in_decades": 1.7, "H's_rate_over_D's": 1.2}, "250 °C": {"prefactor_THz": 23.0, "log10_of_the_rate_per_second": {"r²SCAN": 4.1, "HSE06": 4.4, "DD-PBE0": 3.8, "HISS": 3.2, "HSE06, relaxed": 4.3}, "range_in_decades": 1.2, "H's_rate_over_D's": 1.2}, "400 °C": {"prefactor_THz": 20.0, "log10_of_the_rate_per_second": {"r²SCAN": 6.1, "HSE06": 6.3, "DD-PBE0": 5.9, "HISS": 5.4, "HSE06, relaxed": 6.3}, "range_in_decades": 1.0, "H's_rate_over_D's": 1.1}}}, {"hop": "H moves among the metals", "saddles_on_the_way": 1, "H_moves_Å": [0.31, 2.67], "film's_change": {"furthest_move": "O by 1.89 Å", "move_over_0.5_Å": "1 O", "bonds_broken": "2 Ga–O and 1 Zn–O", "bonds_made": "1 Ga–O and 1 Zn–O"}, "saddle": {"its_unstable_mode_moves_most": "H", "hydrogen": [{"nearest_O_Å": 2.561, "its_metals": "Ga at 1.56 Å (3 O)", "other_H_Å": 4.449, "Bader_charge_e": -0.41}, {"nearest_O_Å": 2.288, "its_metals": "Ga at 1.73 Å (4 O), Ga at 2.09 Å (4 O)", "other_H_Å": 4.449, "Bader_charge_e": -0.48}], "atoms_within_3.5_Å_of_the_moving_H_xyz": "H 0.00 0.00 0.00; Ga -1.10 -0.61 -1.18; Ga 1.75 -0.02 -1.14; O 0.29 0.05 -2.27; O -1.40 -1.89 0.18; O 2.23 1.35 0.00; O 0.61 0.68 2.57; Ga 1.32 1.98 1.44; O 1.73 -1.77 1.28; Zn 0.17 -2.83 0.81; O -2.50 0.62 -1.77; Ga 1.19 -1.01 2.83; O -0.11 3.07 1.04; O -3.02 0.85 1.05; Zn -0.57 3.32 -0.86; O 2.82 -1.56 -1.30", "imaginary_wavenumber_cm⁻¹": 236}, "end": {"hydrogen_is": "two H on metals", "hydrogen": [{"nearest_O_Å": 2.528, "its_metals": "Ga at 1.56 Å (3 O)", "other_H_Å": 4.852, "Bader_charge_e": -0.41}, {"nearest_O_Å": 2.468, "its_metals": "Zn at 1.70 Å (4 O), Ga at 1.82 Å (4 O)", "other_H_Å": 4.852, "Bader_charge_e": -0.46}]}, "end_over_the_start_eV": {"r²SCAN": 0.41, "HSE06": 0.43, "DD-PBE0": 0.45, "HISS": 0.48, "HSE06, relaxed": 0.43}, "barrier_eV": {"r²SCAN": 1.27, "HSE06": 1.29, "DD-PBE0": 1.33, "HISS": 1.4, "HSE06, relaxed": 1.3}, "barrier's_range_across_methods": {"eV": 0.13, "percent_of_their_mean": 10}, "zero-point_change_eV": -0.07, "rates": {"100 °C": {"prefactor_THz": 160.0, "log10_of_the_rate_per_second": {"r²SCAN": -2.9, "HSE06": -3.3, "DD-PBE0": -3.8, "HISS": -4.7, "HSE06, relaxed": -3.3}, "range_in_decades": 1.8, "H's_rate_over_D's": 1.6}, "250 °C": {"prefactor_THz": 110.0, "log10_of_the_rate_per_second": {"r²SCAN": 1.8, "HSE06": 1.6, "DD-PBE0": 1.2, "HISS": 0.5, "HSE06, relaxed": 1.5}, "range_in_decades": 1.3, "H's_rate_over_D's": 1.4}, "400 °C": {"prefactor_THz": 90.0, "log10_of_the_rate_per_second": {"r²SCAN": 4.5, "HSE06": 4.3, "DD-PBE0": 4.0, "HISS": 3.5, "HSE06, relaxed": 4.2}, "range_in_decades": 1.0, "H's_rate_over_D's": 1.3}}}, {"hop": "from two H on metals to one H on metal and a hydroxyl", "saddles_on_the_way": 1, "H_moves_Å": [0.1, 2.43], "film's_change": {"furthest_move": "Ga by 0.87 Å", "move_over_0.5_Å": "1 Ga", "bonds_broken": "1 Ga–O"}, "saddle": {"its_unstable_mode_moves_most": "H", "hydrogen": [{"nearest_O_Å": 2.648, "its_metals": "Ga at 1.57 Å (3 O)", "other_H_Å": 3.284, "Bader_charge_e": -0.42}, {"nearest_O_Å": 1.241, "next_O_Å": 2.58, "between_those_O_Å": 3.49, "nearest_O's_metals": "Ga at 1.90 Å (4 O), Ga at 1.96 Å (5 O), Zn at 2.04 Å (5 O)", "other_H_Å": 3.284, "Bader_charge_e": 0.09}], "atoms_within_3.5_Å_of_the_moving_H_xyz": "H 0.00 0.00 0.00; O -1.00 0.73 -0.04; Ga 1.50 -0.71 0.40; Ga -1.66 -1.04 0.15; O 2.26 0.31 -1.20; O 1.95 0.82 1.49; Zn 0.85 0.26 -2.56; Ga -2.05 1.13 -1.65; Zn -0.90 2.68 0.56; O -1.06 0.12 -2.86; Zn 2.31 2.03 -0.04; O -1.59 -2.08 1.66; H 0.49 -2.21 -2.38; O -2.01 -2.38 -1.16; O -3.26 -0.16 -0.64; O 0.89 3.27 0.01; O 2.69 -2.11 0.07; Ga 1.04 1.58 2.87", "imaginary_wavenumber_cm⁻¹": 1104}, "end": {"hydrogen_is": "one H on metal and a hydroxyl", "hydrogen": [{"nearest_O_Å": 2.629, "its_metals": "Ga at 1.58 Å (3 O)", "other_H_Å": 3.881, "Bader_charge_e": -0.44}, {"nearest_O_Å": 0.967, "next_O_Å": 2.5, "between_those_O_Å": 3.39, "nearest_O's_metals": "Ga at 1.99 Å (5 O), Ga at 2.15 Å (3 O), Zn at 2.16 Å (5 O)", "other_H_Å": 3.881, "Bader_charge_e": 0.54}], "trapped_electrons": {"in_a_bond_whose_level_is_mixed_with_r²SCAN's_highest_valence_state,_or_lies_under_it": "Ga with 3 O (and gains 0.56 e), Ga with 3 O (and gains 0.63 e)", "closest_of_those_metals": "Ga–Ga at 2.40 Å, against 3.33 in the perfect film"}}, "end_over_the_start_eV": {"r²SCAN": 0.06, "HSE06": 0.02, "DD-PBE0": 0.07, "HISS": 0.13, "HSE06, relaxed": 0.02}, "barrier_eV": {"r²SCAN": 1.48, "HSE06": 1.51, "DD-PBE0": 1.59, "HISS": 1.72, "HSE06, relaxed": 1.51}, "barrier's_range_across_methods": {"eV": 0.24, "percent_of_their_mean": 16}, "zero-point_change_eV": -0.1, "rates": {"100 °C": {"prefactor_THz": 660.0, "log10_of_the_rate_per_second": {"r²SCAN": -5.1, "HSE06": -5.6, "DD-PBE0": -6.6, "HISS": -8.4, "HSE06, relaxed": -5.6}, "range_in_decades": 3.3, "H's_rate_over_D's": 3.6}, "250 °C": {"prefactor_THz": 230.0, "log10_of_the_rate_per_second": {"r²SCAN": 0.1, "HSE06": -0.2, "DD-PBE0": -0.9, "HISS": -2.2, "HSE06, relaxed": -0.2}, "range_in_decades": 2.3, "H's_rate_over_D's": 2.3}, "400 °C": {"prefactor_THz": 150.0, "log10_of_the_rate_per_second": {"r²SCAN": 3.1, "HSE06": 2.9, "DD-PBE0": 2.3, "HISS": 1.3, "HSE06, relaxed": 2.8}, "range_in_decades": 1.8, "H's_rate_over_D's": 1.9}}}]}], "note_on_the_runs": "A run of rough relaxations has up to four, with the time of all and the steps of the longest.", "run_times": ["rough r²SCAN relaxations of a search, in our DFT code, 16 runs (169 atoms): 447 to 2,053 s each on 4 vCPUs (AMD EPYC, Intel Xeon).", "rough r²SCAN bands, with their saddles and descents, in our DFT code, 22 runs (169 atoms): 289 to 6,988 s each on 4 vCPUs (AMD EPYC, Intel Xeon).", "r²SCAN saddle search and single point, in our DFT code, 4 runs (169 atoms): 184 to 920 s each on 8 vCPUs (AMD EPYC, Intel Xeon).", "single points in HSE06, DD-PBE0, HISS, with the search for lower states, in our DFT code, 6 runs (169 atoms): 39 to 112 s each on one H100.", "HSE06 saddle search and single point, in our DFT code, 3 runs (169 atoms): 27 to 34 s each on one H100.", "r²SCAN relaxation and single point, in our DFT code, 3 runs (169 atoms): 418 to 698 s each on 8 vCPUs (Intel Xeon).", "HSE06 relaxation and single point, in our DFT code, 3 runs (169 atoms): 22 to 35 s each on one H100.", "the whole cell's rough r²SCAN force constants, by finite differences, in our DFT code, 4 runs (169 atoms): 166 to 194 s each on one H100."]}